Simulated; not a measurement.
{"property": "nucleation of a metal on a surface: a small cluster, flat against heaped", "metal": "Sb", "atoms": 3, "substrate": "a free monolayer of MoS₂, with one top S in 16 missing", "series": ["Sb clusters on a free monolayer of MoS₂, with one top S in 16 missing, by the number of atoms", "Clusters of 3 atoms on a free monolayer of MoS₂, with one top S in 16 missing, by the metal", "Clusters of 3 Sb atoms, by the substrate"], "slab": "The sheet has the bulk crystal's lattice, and one atom is held so that it can't drift. Its cell has 47 atoms.", "method": "Plane-wave PAW DFT, with a dipole correction, a 2×2 k-mesh and 0.03 eV of Gaussian smearing, from which the energies are extrapolated to none. r²SCAN+rVV10 (cutoff 450 eV) chose the structures. PBEsol (420 eV) and rev-vdW-DF2 (420 eV) relaxed those again wherever they give a value, with no wider search. All are on r²SCAN+rVV10's lattice. In the DFT code each final energy had a search for lower electronic states with collinear spins, which doesn't try every magnetic order. There is no spin–orbit, zero-point or thermal term, and no vibrations were calculated. The free atom is in each method's lowest state, which needn't be the real atom's.", "search": "The learned potentials PET-MAD-S v1.6.0 and PET-OMat-S v1.0.0 (with D3) and a third one relaxed 370 random, grown and altered starts, and any that split or came within 4.3 Å of its periodic image was dropped. r²SCAN+rVV10 at 450 eV on a 1×1 k-mesh shifted off Γ began to relax 15 of their low structures, and went on with 6, of which 3 had the full settings. A potential also chose some of the relaxations' steps, but every structure here ends on DFT's own forces (at most 0.06 eV/Å, or 0.08 in the other relaxed methods).", "definitions": "A cluster is heaped if an atom sits on top of others, or stands over 1.2 Å above one and clearly further from the slab, so an upright one counts. Any other is called flat, and can be tilted, puckered or even three-dimensional. Either may be a saddle. One under which a bond of the slab has parted counts apart, as reacted. Reactions, alloying and defects weren't searched for. But for their difference, the energies are of the lower of flat and heaped, and a positive binding is a gain.", "known_errors": "This method missed our own marks against measurements. In r²SCAN+rVV10, dimers' binding on metals had a median error of 47% (0.09 eV; always guessing the measured median gives 34%), too strong in 6 of 14, with the right sign in 10 of 11 changes over 0.1 eV. Lone atoms' binding, nearly all on metals, had a median error of 26% (0.53 eV; always guessing the measured median gives 15%), too strong in 21 of 26, with the right sign in 48 of 62 changes over 0.1 eV. Whether the flat cluster of six is the lower gave the observed wetting in 50 of 59 pairs, and wrongly said 'wets' in 9 and 'does not wet' in 0, while guessing that metals alone are wetted gets 50. No nitride, silica or passivated face was among these. A search of twice the effort from another seed, on 25 random pairs of this sort, ended over 0.1 eV lower for 8 of 129 structures and as much higher for 1 (by at most 1.2 eV, or 11% of that one's binding against free atoms). It found 6 forms that the first hadn't, and missed 3. With a denser mesh (and a metal one layer thicker) or a wider sheet, the binding per atom of 12 clusters of four against free atoms moved by at most 0.09 eV (2%). Heaped less flat moved by at most 0.11 eV (10% of its mean size), but for one case whose new search missed the lowest heap, by 2.0 eV.", "doubts": ["The lone adatom sits in the cell's one vacancy, so a binding against lone adatoms or smaller clusters sets one cluster on one vacancy against parts that each have their own. It's far weaker than the binding of an atom that arrives over the perfect sheet, and a negative value doesn't mean that the atoms repel."], "note": "Its flat form's atoms differ in height by 1.2 Å, so that form isn't a level layer.", "energies_eV": {"heaped less flat, for the whole cluster (positive if flat is lower)": {"r²SCAN+rVV10": -0.8}, "binding per atom, against lone adatoms": {"r²SCAN+rVV10": -0.81, "PBEsol": -0.91, "rev-vdW-DF2": -0.79}, "binding of the last atom, against a lone adatom": {"r²SCAN+rVV10": -0.76, "PBEsol": -0.86, "rev-vdW-DF2": -0.63}, "binding per atom, against free atoms": {"r²SCAN+rVV10": 2.42, "PBEsol": 2.76, "rev-vdW-DF2": 2.57}}, "agreement_on_the_sign": {"binding per atom, against lone adatoms": "all 3 methods agree"}, "changes_of_form": ["In PBEsol the flat cluster became heaped.", "In rev-vdW-DF2 the flat cluster became heaped."], "structures_in_r²SCAN+rVV10": {"surface_cell_ang": [[12.69, 0.0], [-6.35, 10.99]], "flat": {"shape": "planar", "raised_atoms": 0, "distances_between_neighbours_ang": [2.72, 2.78, 2.78], "each_atom's_nearest_in_the_slab_ang": ["S 2.96", "S 3.30", "S 2.96"], "heights_over_the_clean_slab's_highest_atom_but_H_ang": [2.74, 1.51, 2.74], "largest_move_of_a_slab_atom_but_H_ang": 0.1, "bader_charge_e": 0.43, "atoms'_Hirshfeld_moments_muB": [0.0, 0.0, 0.0], "moment_of_the_cell_muB": 1.0, "highest_filled_and_lowest_empty_level_on_the_mesh_from_the_vacuum_eV": [-4.84, -4.37], "binding_within_the_cluster_lifted_off_and_frozen_eV": 5.13, "binding_of_that_frozen_cluster_to_the_slab_eV": 1.32, "distance_to_its_periodic_image_ang": 10.0, "atoms_from_its_middle_ang": ["Sb -1.28 -0.83 0.41", "Sb 1.21 -0.70 -0.82", "Sb 0.08 1.52 0.41"], "nearest_slab_atoms_ang": ["S -2.15 -0.56 -2.40", "S -0.59 2.14 -2.40", "S 4.11 -0.53 -2.37", "S 2.52 -3.30 -2.37"]}, "heaped": {"shape": "planar", "raised_atoms": 1, "distances_between_neighbours_ang": [2.68, 2.8], "each_atom's_nearest_in_the_slab_ang": ["S 3.77", "Mo 2.70, Mo 2.70, Mo 2.71", "S 2.56"], "heights_over_the_clean_slab's_highest_atom_but_H_ang": [2.95, 0.36, 2.47], "largest_move_of_a_slab_atom_but_H_ang": 0.17, "bader_charge_e": 0.39, "atoms'_Hirshfeld_moments_muB": [0.3, 0.0, 0.3], "moment_of_the_cell_muB": 1.0, "highest_filled_and_lowest_empty_level_on_the_mesh_from_the_vacuum_eV": [-4.84, -4.28], "binding_within_the_cluster_lifted_off_and_frozen_eV": 4.0, "binding_of_that_frozen_cluster_to_the_slab_eV": 3.25, "distance_to_its_periodic_image_ang": 9.6, "atoms_from_its_middle_ang": ["Sb 0.72 -0.19 1.02", "Sb 0.63 -1.25 -1.56", "Sb -1.36 1.43 0.54"], "nearest_slab_atoms_ang": ["S -0.97 1.52 -1.99", "Mo -1.00 -0.32 -3.50", "Mo 0.64 -3.14 -3.49", "Mo 2.27 -0.30 -3.50", "S -2.57 -1.26 -1.95", "S 3.84 -1.25 -1.95", "S -0.97 -4.04 -1.95", "S 2.25 -4.03 -1.95", "S 2.26 1.53 -1.96"]}}, "lone_adatom": {"binding_against_the_free_atom_eV": {"r²SCAN+rVV10": 3.23, "PBEsol": 3.67, "rev-vdW-DF2": 3.36}, "in_r²SCAN+rVV10": {"each_atom's_nearest_in_the_slab_ang": ["Mo 2.78, Mo 2.78, Mo 2.82, S 3.17, S 3.17"], "heights_over_the_clean_slab's_highest_atom_but_H_ang": [0.51], "largest_move_of_a_slab_atom_but_H_ang": 0.14, "bader_charge_e": 0.19, "atoms'_Hirshfeld_moments_muB": [0.2], "moment_of_the_cell_muB": 1.0, "highest_filled_and_lowest_empty_level_on_the_mesh_from_the_vacuum_eV": [-5.89, -5.67]}}, "free_atom's_unpaired_electrons": {"r²SCAN+rVV10": 3.0, "PBEsol": 3.0, "rev-vdW-DF2": 3.0, "HSE06+D3(BJ)": 3.0}, "clean_slab_in_r²SCAN+rVV10": {"band_edges_from_the_vacuum_on_a_3x3_mesh_through_Gamma_eV": [-6.02, -4.85]}, "other_runs": "Those of the lone adatom, the clean slab and the other references are in this pair's record of two atoms, and each smaller cluster's in its own.", "run_times": ["relaxations with a learned potential, and not DFT, 4 runs (50 atoms): 1 to 12 s each on one shared H100.", "search for a cluster's structures on the learned potential PET-MAD-S v1.6.0 (50 atoms): 299 s on 8 vCPUs (AMD EPYC).", "search for a cluster's structures on the learned potential PET-OMat-S v1.0.0 (50 atoms): 172 s on 8 vCPUs (Intel Xeon).", "r²SCAN+rVV10 points of a first look at a cluster, in the DFT code, 6 runs (50 atoms): 79 to 166 s each on 8 vCPUs (AMD EPYC, AMD EPYC 9755, Intel Xeon).", "r²SCAN+rVV10 points of a first look at a cluster (first steps chosen on PET-MAD-S v1.6.0, corrected to them), in the DFT code, 3 runs (50 atoms): 78 to 163 s each on 8 vCPUs (AMD EPYC 9755, Intel Xeon).", "r²SCAN+rVV10 points of a first look at a cluster (first steps chosen on PET-OMat-S v1.0.0, corrected to them), in the DFT code, 6 runs (50 atoms): 87 to 283 s each on 8 vCPUs (AMD EPYC 9755, Intel Xeon).", "r²SCAN+rVV10 points that relax a cluster, in the DFT code, 2 runs (50 atoms): 107 to 179 s each on 8 vCPUs (AMD EPYC, Intel Xeon).", "r²SCAN+rVV10 points that relax a cluster (first steps chosen on PET-MAD-S v1.6.0, corrected to them), in the DFT code, 2 runs (50 atoms): 84 to 123 s each on 8 vCPUs (AMD EPYC, Intel Xeon).", "r²SCAN+rVV10 points that relax a cluster (first steps chosen on PET-OMat-S v1.0.0, corrected to them), in the DFT code (50 atoms): 50 s on 8 vCPUs (AMD EPYC).", "r²SCAN+rVV10 points that relax a cluster, with the search for lower states, in the DFT code (50 atoms): 292 s on 16 vCPUs (AMD EPYC).", "r²SCAN+rVV10 points that relax a cluster, with the search for lower states (first steps chosen on PET-MAD-S v1.6.0, corrected to them), in the DFT code, 2 runs (50 atoms): 280 to 285 s each on 16 vCPUs (AMD EPYC).", "PBEsol points that relax a cluster, with the search for lower states, in the DFT code (50 atoms): 515 s on 16 vCPUs (Intel Xeon).", "rev-vdW-DF2 points that relax a cluster, with the search for lower states, in the DFT code (50 atoms): 436 s on 16 vCPUs (AMD EPYC).", "r²SCAN+rVV10 single points of a cluster lifted off its slab, with the search for lower states, in the DFT code, 2 runs (3 atoms): 61 to 155 s each on 8 vCPUs (AMD EPYC, Intel Xeon).", "PBEsol points that relax a cluster, with the search for lower states (first steps chosen on PET-MAD-S v1.6.0, corrected to them), in the DFT code (50 atoms): 138 s on 16 vCPUs (AMD EPYC).", "rev-vdW-DF2 points that relax a cluster, with the search for lower states (first steps chosen on PET-MAD-S v1.6.0, corrected to them), in the DFT code (50 atoms): 694 s on 16 vCPUs (Intel Xeon)."]}